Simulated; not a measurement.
{"formula": "Cs2NaLuAs2", "space_group": "Ibam", "property": "band gap", "method": {"name": "HSE06, without phonons or spin–orbit coupling, but for the values that name the coupling", "program": "dft", "known_error": "In our tests on 150 semiconductors to which it gave 1 to 4 eV, HSE06 missed the measured gap by 0.3 eV on average, and was up to about 1 eV too narrow in ionic ones."}, "notes": ["HSE06's band edges were sought on its k-mesh, at points where the ground state's bands lie at or near their edges, and where its own levels pointed to a narrower gap. So a place that symmetry doesn't fix is usually taken from those bands, and is only rough.", "Coordinates of k are in the reciprocal axes of the conventional cell."], "structure": {"cell": {"a": 7.107, "b": 16.371, "c": 7.018}, "sites": [["Cs", "8j", 0.21, 0.1828, 0], ["Na", "4a", 0, 0, 0.25], ["Lu", "4b", 0.5, 0, 0.25], ["As", "8j", 0.2187, 0.4103, 0]], "relaxed_in": "r²SCAN+rVV10", "starting_structure": "a guess, made by putting other elements into another crystal's structure, and relaxing or resizing it with learned potentials"}, "values": {"band_gap_eV": 1.95, "gap_type": "indirect", "valence_top_at": "near k = (0.5, 0, 0)", "conduction_bottom_at": "Γ", "least_direct_gap_eV": 2.33, "least_direct_gap_at": "near k = (0.52, 0, 0)", "band_gap_with_spin_orbit_eV": 1.95}, "ground_state": {"method": "r²SCAN+rVV10", "program": "dft", "energy_above_hull_meV_per_atom": 0, "band_gap_eV": 1.59, "magnetic_order": "none"}, "notes_on_the_results": {"notes": ["Spin–orbit coupling doesn't change the gap in r²SCAN on this structure, and so is taken not to change HSE06's."]}, "run_times": {"this_property": ["HSE06 single point with band energies (12 atoms, 32 k-points, bands at 2 k-points): 27 s on 16 vCPUs (Intel Xeon).", "r²SCAN single point, 2 runs (12 atoms): 17 s (32 k-points) and 36 s (120 k-points) on 4 vCPUs (Intel Xeon).", "r²SCAN single point with band energies (12 atoms, 32 k-points, bands at 61 k-points): 16 s on 16 vCPUs (Intel Xeon).", "r²SCAN single point with band energies, 3 runs (12 atoms, 32 k-points): from 24 s (bands at 11 k-points) to 34 s (bands at 22 k-points) on 4 vCPUs (Intel Xeon), summing to 91 s.", "r²SCAN+SOC single point with band energies (12 atoms, 32 k-points, with a search for the band edges over many further k-points): 21 s on 16 vCPUs (Intel Xeon).", "Together these used 27 vCPU-minutes.", "Of these, the runs added for a study of the band edges with spin–orbit coupling (methods run: r²SCAN, r²SCAN+SOC) used 19 vCPU-minutes.", "A calculation may also rest on runs that weren't added for it."]}}